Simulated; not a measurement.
{"series": "Thermal ALD on Pt(111) with CH3CH(CH3)OH", "what_changes": "the metal's precursor", "about": "These values are gathered from the members' own records, and the series may have further members that aren't given here. A pair of members is compared in the methods that have both. The methods disagree on it if two put it in opposite orders, each by more than any stated margin, and it's otherwise too close to tell if one is within that margin. Signs are counted likewise. A percentage is null where the mean size is within the margin. Agreement between methods doesn't show that they're right.", "quantities": [{"quantity": "the lowest temperature at which the film grows, limited or not, in K", "methods_and_checks": ["Our own mean-field simulations of thermal ALD on one face of the film, every 25 °C from 50 to 650 °C, with rate constants from plane-wave DFT: rev-vdW-DF2's structures and vibrations, and each functional's single points. Doses are 10 Pa of the precursor for 2 s and 100 Pa of each co-reactant for 10 s. optB88-vdW is close kin to rev-vdW-DF2, and RPBE has no dispersion, which can give a molecule a false barrier to landing. The model has only the film's own surface and buries free carbon only where a quantity says so, so it can miss the decomposition that ends a real window. It assumes that by-products never return, so that an uphill cycle can run, that a dose of Si or B limits itself, and that just one layer of a compound film can react in a cycle, and mixes freely. It also assumes that H and a co-reactant's own species don't crowd the precursor's, though in DFT's layers they do. Many windows rest on that, so a note gives rev-vdW-DF2's value with shared crowding where it differs. Each cycle has its own list of steps, whose choice can change a carbon-bearing precursor's growth hundreds of times, and decide whether there is any. A full layer can jam, since a step's products need their whole size in it, which can give a false lack of growth. Growth can be very sensitive to those sizes: making one residue 7% smaller cut one cycle's a hundredfold, and giving fragments that differ only in H their own sizes, in place of one, moved some onsets by over 200 K, in several functionals alike. Growth counts as the film's where it's near its composition, the precursor doesn't go on depositing with its residues, and no one foreign solid stays favoured, with over one atom a nm² of its foreign elements on the face, through all the doses (in unlimited growth, the precursor's) of the last cycle, or of most of the last ones where they swing. One usually is after some dose, so a real film may be impure. Growth doesn't count as self-limited where a longer dose of the precursor, or of a co-reactant with Al or Zn, was found to raise the deposit steeply, to several layers. All four functionals put every checked deposition from a halide, a carbonyl or RuO4 too far uphill, by about half of its enthalpy's mean size, so a lack of growth, or etching, may be false even where they agree. This model missed our pass mark against published processes (70% of each outcome right, and temperatures within 50 K, better than guessing their median and 75% in order). So did an earlier version, whose cases guided its changes. It ran at its own doses, on flat faces, and is fitted to no case, but wasn't built blind to any. Growth counted, self-limited or not, at any temperature that the paper tried, unless one foreign solid stayed favoured. The figures are rev-vdW-DF2's. Its new cases are too few for a pass. Of 6 processes that grew the metal, it grew it in 3, but all of those are just old cases with one more dose. In 6 that grew an oxide or a nitride, it grew no metal, but nothing else either. For 7 precursors, its temperatures of decomposition were a mean 219 K from the published ones (42% of the absolute temperature; +162 K with its sign), or 120 K (23%; +40 K) if their carbon can become graphite, against 85 K for guessing their median. Many of the published ones are only upper bounds, and one is disputed. On the old cases, which are no test of the changes, it grew the metal in 19 of the 24 that did (RPBE in 4, and rev-vdW-DF2 in 2 if every adsorbate crowds every other), and wrongly in 3 of the 11 that didn't. It was off by 78 K (16%; +58 K) in 18 lowest reported temperatures of growth, against 47 K for guessing, and by 267 K (50%; +255 K) in 8 of decomposition, or 126 K (24%; +37 K) with graphite, against 86 K. Temperatures outside 50 to 650 °C count as those ends, and without graphite 9 of the 15 precursors didn't decompose below 650 °C. Most of the processes that grew the metal burn the ligands of Ru, Rh or Ir, and none confirms the model's growth from a chloride, or of a silicide or an aluminide. The model also missed our pass mark on published processes for Co, Cu, Ni, Pt, W and four nitrides, with no silicide or aluminide among them. They were listed beforehand, but the model was then changed after runs on closely related cycles, and a few weren't calculated. In rev-vdW-DF2 it grew the metal in 13 of 15 that did (7 if every adsorbate crowds every other, and 4 in RPBE), though two of those were only a Cu precursor's own decomposition. The count stayed at 13 until more of nitrogen's steps were added, which made it 14, but that came after these results had been seen, so the gain is no test. It grew the metal in just 2 of 12 more that had been set aside as poorer tests. It grew a conducting nitride in 2 of 10 that did, and only from 450 °C. Of 28 that gave an oxide, another nitride or nothing, it wrongly grew the conductor in 11 (4 with that crowding), and nothing in 14. With O₂ or O₃ as the only co-reactant, all 12 processes of Co, Cu, Ni and W really gave oxides, but it gave the metal in 7. It was off by a mean 122 K (23% of the absolute temperature; +89 K with its sign) in 11 lowest reported temperatures of growth, most of all on the nitrides, against 79 K for guessing their median. In 11 temperatures of decomposition, many only bounds and none on Cu or Ni, it was off by 264 K (51%; +264 K), or 135 K (26%; +84 K) with graphite, against 66 K. Those figures count as 650 °C the 2 that didn't grow below that, and the 7 that didn't decompose (1 with graphite)."], "members": [{"member": "Pt(CH2CHCH2)2", "note": "None up to 923 K in rev-vdW-DF2, optB88-vdW and RPBE. Perhaps lower in r²SCAN+rVV10. The cycles already deposit from 323 K in rev-vdW-DF2 (solid C), 323 K in optB88-vdW (solid C) and 473 K in RPBE (solid C), and only the favouring of that solid keeps this from counting. How much of it would form wasn't calculated. As the precursor lands, a ligand already lets go of much of its hold on the metal, so its binding includes that, and its first barriers aren't those of the whole molecule. Whether a search finds such a form is partly chance, and can make similar precursors' binding differ by over 2 eV. The precursor's carbon has no sink in the model's main runs, so any that stays shuts the face, and limits the growth by assumption. A lack of deposition by the precursor alone, or a window's upper end, is therefore no sign that it's stable. In the other limit, if its carbon can also become graphite with no barrier, which may be too easy, the precursor alone first goes on depositing at 50 °C in rev-vdW-DF2. Only bare C atoms and chains become graphite, so any other fragments can jam the face, and delay that by over 100 K. Growth counts as self-limited at 300 °C in rev-vdW-DF2; 350 to 375 °C in r²SCAN+rVV10; 250 °C in optB88-vdW, though it's unlimited at a lower temperature. Only thresholds tell the two apart, so it may still rise in step with the dose. ", "r²SCAN+rVV10": 323.0}, {"member": "Pt(CH3)2(CO)2", "note": "None up to 923 K in rev-vdW-DF2, r²SCAN+rVV10, optB88-vdW and RPBE. The cycles already deposit from 398 K in rev-vdW-DF2 (solid C), 398 K in r²SCAN+rVV10 (solid C), 398 K in optB88-vdW (solid C) and 373 K in RPBE (solid C), and only the favouring of that solid keeps this from counting. How much of it would form wasn't calculated. The precursor's carbon has no sink in the model's main runs, so any that stays shuts the face, and limits the growth by assumption. A lack of deposition by the precursor alone, or a window's upper end, is therefore no sign that it's stable. In the other limit, if its carbon can also become graphite with no barrier, which may be too easy, the precursor alone first goes on depositing at 125 °C in rev-vdW-DF2. Only bare C atoms and chains become graphite, so any other fragments can jam the face, and delay that by over 100 K."}, {"member": "Pt(CH3)2(cod)", "note": "None up to 923 K in rev-vdW-DF2, r²SCAN+rVV10, optB88-vdW and RPBE. The cycles already deposit from 898 K in rev-vdW-DF2 (solid C) and 873 K in optB88-vdW (solid C), and only the favouring of that solid keeps this from counting. How much of it would form wasn't calculated. As the precursor lands, a ligand already lets go of much of its hold on the metal, so its binding includes that, and its first barriers aren't those of the whole molecule. Whether a search finds such a form is partly chance, and can make similar precursors' binding differ by over 2 eV. The precursor's carbon has no sink in the model's main runs, so any that stays shuts the face, and limits the growth by assumption. A lack of deposition by the precursor alone, or a window's upper end, is therefore no sign that it's stable. In the other limit, if its carbon can also become graphite with no barrier, which may be too easy, the precursor alone first goes on depositing at 450 °C in rev-vdW-DF2. Only bare C atoms and chains become graphite, so any other fragments can jam the face, and delay that by over 100 K."}, {"member": "Pt(CH3)3Cp", "note": "None up to 923 K in rev-vdW-DF2, r²SCAN+rVV10, optB88-vdW and RPBE. The cycles already deposit from 898 K in rev-vdW-DF2 (solid C) and 798 K in optB88-vdW (solid C), and only the favouring of that solid keeps this from counting. How much of it would form wasn't calculated. As the precursor lands, a ligand already lets go of much of its hold on the metal, so its binding includes that, and its first barriers aren't those of the whole molecule. Whether a search finds such a form is partly chance, and can make similar precursors' binding differ by over 2 eV. The precursor's carbon has no sink in the model's main runs, so any that stays shuts the face, and limits the growth by assumption. A lack of deposition by the precursor alone, or a window's upper end, is therefore no sign that it's stable. In the other limit, if its carbon can also become graphite with no barrier, which may be too easy, the precursor alone first goes on depositing at 425 °C in rev-vdW-DF2. Only bare C atoms and chains become graphite, so any other fragments can jam the face, and delay that by over 100 K."}, {"member": "Pt(MeCp)(CH3)3", "note": "None up to 923 K in rev-vdW-DF2, r²SCAN+rVV10, optB88-vdW and RPBE. The cycles already deposit from 873 K in optB88-vdW (solid C), and only the favouring of that solid keeps this from counting. How much of it would form wasn't calculated. The precursor's carbon has no sink in the model's main runs, so any that stays shuts the face, and limits the growth by assumption. A lack of deposition by the precursor alone, or a window's upper end, is therefore no sign that it's stable. In the other limit, if its carbon can also become graphite with no barrier, which may be too easy, the precursor alone first goes on depositing at 425 °C in rev-vdW-DF2. Only bare C atoms and chains become graphite, so any other fragments can jam the face, and delay that by over 100 K."}, {"member": "Pt(PF3)4", "note": "None up to 923 K in rev-vdW-DF2, optB88-vdW and RPBE. Perhaps lower in r²SCAN+rVV10. The cycles already deposit from 323 K in rev-vdW-DF2 (solid C) and 323 K in optB88-vdW (solid C), and only the favouring of that solid keeps this from counting. How much of it would form wasn't calculated.", "r²SCAN+rVV10": 323.0}, {"member": "Pt(acac)2", "note": "None up to 923 K in rev-vdW-DF2, r²SCAN+rVV10, optB88-vdW and RPBE. The cycles already deposit from 798 K in r²SCAN+rVV10 (solid C) and 623 K in optB88-vdW (solid C), and only the favouring of that solid keeps this from counting. How much of it would form wasn't calculated. The precursor's carbon has no sink in the model's main runs, so any that stays shuts the face, and limits the growth by assumption. A lack of deposition by the precursor alone, or a window's upper end, is therefore no sign that it's stable. In the other limit, if its carbon can also become graphite with no barrier, which may be too easy, the precursor alone first goes on depositing at 175 °C in rev-vdW-DF2. Only bare C atoms and chains become graphite, so any other fragments can jam the face, and delay that by over 100 K."}, {"member": "PtF6", "note": "None up to 923 K in rev-vdW-DF2, r²SCAN+rVV10, optB88-vdW and RPBE. PtF4 leaves as fast as its vapour pressure in the model allows at 50 to 75 °C in rev-vdW-DF2; 175 °C in r²SCAN+rVV10; 125 °C in optB88-vdW. That rate is an upper bound, and the pressure can be several powers of ten off, so any etching, onset or end of growth there is unsure."}]}, {"quantity": "the lowest temperature at which the precursor by itself goes on depositing its metal, or a carbide, nitride, oxide or phosphide of it, in K", "methods_and_checks": ["Our own mean-field simulations of thermal ALD on one face of the film, every 25 °C from 50 to 650 °C, with rate constants from plane-wave DFT: rev-vdW-DF2's structures and vibrations, and each functional's single points. Doses are 10 Pa of the precursor for 2 s and 100 Pa of each co-reactant for 10 s. optB88-vdW is close kin to rev-vdW-DF2, and RPBE has no dispersion, which can give a molecule a false barrier to landing. The model has only the film's own surface and buries free carbon only where a quantity says so, so it can miss the decomposition that ends a real window. It assumes that by-products never return, so that an uphill cycle can run, that a dose of Si or B limits itself, and that just one layer of a compound film can react in a cycle, and mixes freely. It also assumes that H and a co-reactant's own species don't crowd the precursor's, though in DFT's layers they do. Many windows rest on that, so a note gives rev-vdW-DF2's value with shared crowding where it differs. Each cycle has its own list of steps, whose choice can change a carbon-bearing precursor's growth hundreds of times, and decide whether there is any. A full layer can jam, since a step's products need their whole size in it, which can give a false lack of growth. Growth can be very sensitive to those sizes: making one residue 7% smaller cut one cycle's a hundredfold, and giving fragments that differ only in H their own sizes, in place of one, moved some onsets by over 200 K, in several functionals alike. Growth counts as the film's where it's near its composition, the precursor doesn't go on depositing with its residues, and no one foreign solid stays favoured, with over one atom a nm² of its foreign elements on the face, through all the doses (in unlimited growth, the precursor's) of the last cycle, or of most of the last ones where they swing. One usually is after some dose, so a real film may be impure. Growth doesn't count as self-limited where a longer dose of the precursor, or of a co-reactant with Al or Zn, was found to raise the deposit steeply, to several layers. All four functionals put every checked deposition from a halide, a carbonyl or RuO4 too far uphill, by about half of its enthalpy's mean size, so a lack of growth, or etching, may be false even where they agree. This model missed our pass mark against published processes (70% of each outcome right, and temperatures within 50 K, better than guessing their median and 75% in order). So did an earlier version, whose cases guided its changes. It ran at its own doses, on flat faces, and is fitted to no case, but wasn't built blind to any. Growth counted, self-limited or not, at any temperature that the paper tried, unless one foreign solid stayed favoured. The figures are rev-vdW-DF2's. Its new cases are too few for a pass. Of 6 processes that grew the metal, it grew it in 3, but all of those are just old cases with one more dose. In 6 that grew an oxide or a nitride, it grew no metal, but nothing else either. For 7 precursors, its temperatures of decomposition were a mean 219 K from the published ones (42% of the absolute temperature; +162 K with its sign), or 120 K (23%; +40 K) if their carbon can become graphite, against 85 K for guessing their median. Many of the published ones are only upper bounds, and one is disputed. On the old cases, which are no test of the changes, it grew the metal in 19 of the 24 that did (RPBE in 4, and rev-vdW-DF2 in 2 if every adsorbate crowds every other), and wrongly in 3 of the 11 that didn't. It was off by 78 K (16%; +58 K) in 18 lowest reported temperatures of growth, against 47 K for guessing, and by 267 K (50%; +255 K) in 8 of decomposition, or 126 K (24%; +37 K) with graphite, against 86 K. Temperatures outside 50 to 650 °C count as those ends, and without graphite 9 of the 15 precursors didn't decompose below 650 °C. Most of the processes that grew the metal burn the ligands of Ru, Rh or Ir, and none confirms the model's growth from a chloride, or of a silicide or an aluminide. The model also missed our pass mark on published processes for Co, Cu, Ni, Pt, W and four nitrides, with no silicide or aluminide among them. They were listed beforehand, but the model was then changed after runs on closely related cycles, and a few weren't calculated. In rev-vdW-DF2 it grew the metal in 13 of 15 that did (7 if every adsorbate crowds every other, and 4 in RPBE), though two of those were only a Cu precursor's own decomposition. The count stayed at 13 until more of nitrogen's steps were added, which made it 14, but that came after these results had been seen, so the gain is no test. It grew the metal in just 2 of 12 more that had been set aside as poorer tests. It grew a conducting nitride in 2 of 10 that did, and only from 450 °C. Of 28 that gave an oxide, another nitride or nothing, it wrongly grew the conductor in 11 (4 with that crowding), and nothing in 14. With O₂ or O₃ as the only co-reactant, all 12 processes of Co, Cu, Ni and W really gave oxides, but it gave the metal in 7. It was off by a mean 122 K (23% of the absolute temperature; +89 K with its sign) in 11 lowest reported temperatures of growth, most of all on the nitrides, against 79 K for guessing their median. In 11 temperatures of decomposition, many only bounds and none on Cu or Ni, it was off by 264 K (51%; +264 K), or 135 K (26%; +84 K) with graphite, against 66 K. Those figures count as 650 °C the 2 that didn't grow below that, and the 7 that didn't decompose (1 with graphite)."], "members": [{"member": "Pt(CH2CHCH2)2", "note": "Perhaps lower in rev-vdW-DF2, r²SCAN+rVV10 and optB88-vdW. As the precursor lands, a ligand already lets go of much of its hold on the metal, so its binding includes that, and its first barriers aren't those of the whole molecule. Whether a search finds such a form is partly chance, and can make similar precursors' binding differ by over 2 eV. The precursor's carbon has no sink in the model's main runs, so any that stays shuts the face, and limits the growth by assumption. A lack of deposition by the precursor alone, or a window's upper end, is therefore no sign that it's stable. In the other limit, if its carbon can also become graphite with no barrier, which may be too easy, the precursor alone first goes on depositing at 50 °C in rev-vdW-DF2. Only bare C atoms and chains become graphite, so any other fragments can jam the face, and delay that by over 100 K.", "rev-vdW-DF2": 323.0, "r²SCAN+rVV10": 323.0, "optB88-vdW": 323.0, "RPBE": 473.0}, {"member": "Pt(CH3)2(CO)2", "note": "With shared crowding, 473 K. The precursor's carbon has no sink in the model's main runs, so any that stays shuts the face, and limits the growth by assumption. A lack of deposition by the precursor alone, or a window's upper end, is therefore no sign that it's stable. In the other limit, if its carbon can also become graphite with no barrier, which may be too easy, the precursor alone first goes on depositing at 125 °C in rev-vdW-DF2. Only bare C atoms and chains become graphite, so any other fragments can jam the face, and delay that by over 100 K.", "rev-vdW-DF2": 398.0, "r²SCAN+rVV10": 398.0, "optB88-vdW": 398.0, "RPBE": 398.0}, {"member": "Pt(CH3)2(cod)", "note": "No temperature can be given in rev-vdW-DF2, r²SCAN+rVV10, optB88-vdW and RPBE. As the precursor lands, a ligand already lets go of much of its hold on the metal, so its binding includes that, and its first barriers aren't those of the whole molecule. Whether a search finds such a form is partly chance, and can make similar precursors' binding differ by over 2 eV. The precursor's carbon has no sink in the model's main runs, so any that stays shuts the face, and limits the growth by assumption. A lack of deposition by the precursor alone, or a window's upper end, is therefore no sign that it's stable. In the other limit, if its carbon can also become graphite with no barrier, which may be too easy, the precursor alone first goes on depositing at 450 °C in rev-vdW-DF2. Only bare C atoms and chains become graphite, so any other fragments can jam the face, and delay that by over 100 K."}, {"member": "Pt(CH3)3Cp", "note": "No temperature can be given in rev-vdW-DF2, r²SCAN+rVV10 and RPBE. As the precursor lands, a ligand already lets go of much of its hold on the metal, so its binding includes that, and its first barriers aren't those of the whole molecule. Whether a search finds such a form is partly chance, and can make similar precursors' binding differ by over 2 eV. The precursor's carbon has no sink in the model's main runs, so any that stays shuts the face, and limits the growth by assumption. A lack of deposition by the precursor alone, or a window's upper end, is therefore no sign that it's stable. In the other limit, if its carbon can also become graphite with no barrier, which may be too easy, the precursor alone first goes on depositing at 425 °C in rev-vdW-DF2. Only bare C atoms and chains become graphite, so any other fragments can jam the face, and delay that by over 100 K.", "optB88-vdW": 923.0}, {"member": "Pt(MeCp)(CH3)3", "note": "No temperature can be given in rev-vdW-DF2, r²SCAN+rVV10 and RPBE. The precursor's carbon has no sink in the model's main runs, so any that stays shuts the face, and limits the growth by assumption. A lack of deposition by the precursor alone, or a window's upper end, is therefore no sign that it's stable. In the other limit, if its carbon can also become graphite with no barrier, which may be too easy, the precursor alone first goes on depositing at 425 °C in rev-vdW-DF2. Only bare C atoms and chains become graphite, so any other fragments can jam the face, and delay that by over 100 K.", "optB88-vdW": 923.0}, {"member": "Pt(PF3)4", "note": "None up to 923 K in RPBE. Perhaps lower in rev-vdW-DF2, r²SCAN+rVV10 and optB88-vdW.", "rev-vdW-DF2": 323.0, "r²SCAN+rVV10": 323.0, "optB88-vdW": 323.0}, {"member": "Pt(acac)2", "note": "No temperature can be given in rev-vdW-DF2 and RPBE. The precursor's carbon has no sink in the model's main runs, so any that stays shuts the face, and limits the growth by assumption. A lack of deposition by the precursor alone, or a window's upper end, is therefore no sign that it's stable. In the other limit, if its carbon can also become graphite with no barrier, which may be too easy, the precursor alone first goes on depositing at 175 °C in rev-vdW-DF2. Only bare C atoms and chains become graphite, so any other fragments can jam the face, and delay that by over 100 K.", "r²SCAN+rVV10": 673.0, "optB88-vdW": 598.0}, {"member": "PtF6", "note": "None up to 923 K in rev-vdW-DF2, r²SCAN+rVV10, optB88-vdW and RPBE. PtF4 leaves as fast as its vapour pressure in the model allows at 50 to 75 °C in rev-vdW-DF2; 175 °C in r²SCAN+rVV10; 125 °C in optB88-vdW. That rate is an upper bound, and the pressure can be several powers of ten off, so any etching, onset or end of growth there is unsure."}], "agreement": {"margin": 25.0, "all methods but RPBE": {"on_each_member's_sign": {"agree": 4, "disagree": 0}, "on_each_pair's_order": {"agree": 5, "disagree": 0, "too_close_to_tell": 1}}, "all methods": {"on_each_member's_sign": {"agree": 4, "disagree": 0}, "on_each_pair's_order": {"agree": 4, "disagree": 1, "too_close_to_tell": 1}}, "r²SCAN+rVV10 against optB88-vdW": {"on_each_member's_sign": {"agree": 4, "disagree": 0}, "on_each_pair's_order": {"agree": 5, "disagree": 0, "too_close_to_tell": 1}, "mean_difference": 18.8, "mean_absolute_difference_as_percent_of_the_mean_size": 4.6, "mean_absolute_difference_in_changes_between_members_as_percent_of_their_mean_size": 25.0}, "rev-vdW-DF2 against optB88-vdW": {"on_each_member's_sign": {"agree": 3, "disagree": 0}, "on_each_pair's_order": {"agree": 2, "disagree": 0, "too_close_to_tell": 1}, "mean_difference": 0.0, "mean_absolute_difference_as_percent_of_the_mean_size": 0.0, "mean_absolute_difference_in_changes_between_members_as_percent_of_their_mean_size": 0.0}, "RPBE against optB88-vdW": {"on_each_member's_sign": {"agree": 2, "disagree": 0}, "on_each_pair's_order": {"agree": 0, "disagree": 1}, "mean_difference": 75.0, "mean_absolute_difference_as_percent_of_the_mean_size": 20.8, "mean_absolute_difference_in_changes_between_members_as_percent_of_their_mean_size": 200.0}}}, {"quantity": "the lowest temperature at which one dose of the precursor by itself leaves a C atom a nm² in broken ligands, in K", "methods_and_checks": ["Our own mean-field simulations of thermal ALD on one face of the film, every 25 °C from 50 to 650 °C, with rate constants from plane-wave DFT: rev-vdW-DF2's structures and vibrations, and each functional's single points. Doses are 10 Pa of the precursor for 2 s and 100 Pa of each co-reactant for 10 s. optB88-vdW is close kin to rev-vdW-DF2, and RPBE has no dispersion, which can give a molecule a false barrier to landing. The model has only the film's own surface and buries free carbon only where a quantity says so, so it can miss the decomposition that ends a real window. It assumes that by-products never return, so that an uphill cycle can run, that a dose of Si or B limits itself, and that just one layer of a compound film can react in a cycle, and mixes freely. It also assumes that H and a co-reactant's own species don't crowd the precursor's, though in DFT's layers they do. Many windows rest on that, so a note gives rev-vdW-DF2's value with shared crowding where it differs. Each cycle has its own list of steps, whose choice can change a carbon-bearing precursor's growth hundreds of times, and decide whether there is any. A full layer can jam, since a step's products need their whole size in it, which can give a false lack of growth. Growth can be very sensitive to those sizes: making one residue 7% smaller cut one cycle's a hundredfold, and giving fragments that differ only in H their own sizes, in place of one, moved some onsets by over 200 K, in several functionals alike. Growth counts as the film's where it's near its composition, the precursor doesn't go on depositing with its residues, and no one foreign solid stays favoured, with over one atom a nm² of its foreign elements on the face, through all the doses (in unlimited growth, the precursor's) of the last cycle, or of most of the last ones where they swing. One usually is after some dose, so a real film may be impure. Growth doesn't count as self-limited where a longer dose of the precursor, or of a co-reactant with Al or Zn, was found to raise the deposit steeply, to several layers. All four functionals put every checked deposition from a halide, a carbonyl or RuO4 too far uphill, by about half of its enthalpy's mean size, so a lack of growth, or etching, may be false even where they agree. This model missed our pass mark against published processes (70% of each outcome right, and temperatures within 50 K, better than guessing their median and 75% in order). So did an earlier version, whose cases guided its changes. It ran at its own doses, on flat faces, and is fitted to no case, but wasn't built blind to any. Growth counted, self-limited or not, at any temperature that the paper tried, unless one foreign solid stayed favoured. The figures are rev-vdW-DF2's. Its new cases are too few for a pass. Of 6 processes that grew the metal, it grew it in 3, but all of those are just old cases with one more dose. In 6 that grew an oxide or a nitride, it grew no metal, but nothing else either. For 7 precursors, its temperatures of decomposition were a mean 219 K from the published ones (42% of the absolute temperature; +162 K with its sign), or 120 K (23%; +40 K) if their carbon can become graphite, against 85 K for guessing their median. Many of the published ones are only upper bounds, and one is disputed. On the old cases, which are no test of the changes, it grew the metal in 19 of the 24 that did (RPBE in 4, and rev-vdW-DF2 in 2 if every adsorbate crowds every other), and wrongly in 3 of the 11 that didn't. It was off by 78 K (16%; +58 K) in 18 lowest reported temperatures of growth, against 47 K for guessing, and by 267 K (50%; +255 K) in 8 of decomposition, or 126 K (24%; +37 K) with graphite, against 86 K. Temperatures outside 50 to 650 °C count as those ends, and without graphite 9 of the 15 precursors didn't decompose below 650 °C. Most of the processes that grew the metal burn the ligands of Ru, Rh or Ir, and none confirms the model's growth from a chloride, or of a silicide or an aluminide. The model also missed our pass mark on published processes for Co, Cu, Ni, Pt, W and four nitrides, with no silicide or aluminide among them. They were listed beforehand, but the model was then changed after runs on closely related cycles, and a few weren't calculated. In rev-vdW-DF2 it grew the metal in 13 of 15 that did (7 if every adsorbate crowds every other, and 4 in RPBE), though two of those were only a Cu precursor's own decomposition. The count stayed at 13 until more of nitrogen's steps were added, which made it 14, but that came after these results had been seen, so the gain is no test. It grew the metal in just 2 of 12 more that had been set aside as poorer tests. It grew a conducting nitride in 2 of 10 that did, and only from 450 °C. Of 28 that gave an oxide, another nitride or nothing, it wrongly grew the conductor in 11 (4 with that crowding), and nothing in 14. With O₂ or O₃ as the only co-reactant, all 12 processes of Co, Cu, Ni and W really gave oxides, but it gave the metal in 7. It was off by a mean 122 K (23% of the absolute temperature; +89 K with its sign) in 11 lowest reported temperatures of growth, most of all on the nitrides, against 79 K for guessing their median. In 11 temperatures of decomposition, many only bounds and none on Cu or Ni, it was off by 264 K (51%; +264 K), or 135 K (26%; +84 K) with graphite, against 66 K. Those figures count as 650 °C the 2 that didn't grow below that, and the 7 that didn't decompose (1 with graphite)."], "members": [{"member": "Pt(CH2CHCH2)2", "note": "Perhaps lower in rev-vdW-DF2, r²SCAN+rVV10 and optB88-vdW. As the precursor lands, a ligand already lets go of much of its hold on the metal, so its binding includes that, and its first barriers aren't those of the whole molecule. Whether a search finds such a form is partly chance, and can make similar precursors' binding differ by over 2 eV. The precursor's carbon has no sink in the model's main runs, so any that stays shuts the face, and limits the growth by assumption. A lack of deposition by the precursor alone, or a window's upper end, is therefore no sign that it's stable. In the other limit, if its carbon can also become graphite with no barrier, which may be too easy, the precursor alone first goes on depositing at 50 °C in rev-vdW-DF2. Only bare C atoms and chains become graphite, so any other fragments can jam the face, and delay that by over 100 K.", "rev-vdW-DF2": 323.0, "r²SCAN+rVV10": 323.0, "optB88-vdW": 323.0, "RPBE": 348.0}, {"member": "Pt(CH3)2(CO)2", "note": "Perhaps lower in rev-vdW-DF2, r²SCAN+rVV10, optB88-vdW and RPBE. The precursor's carbon has no sink in the model's main runs, so any that stays shuts the face, and limits the growth by assumption. A lack of deposition by the precursor alone, or a window's upper end, is therefore no sign that it's stable. In the other limit, if its carbon can also become graphite with no barrier, which may be too easy, the precursor alone first goes on depositing at 125 °C in rev-vdW-DF2. Only bare C atoms and chains become graphite, so any other fragments can jam the face, and delay that by over 100 K.", "rev-vdW-DF2": 323.0, "r²SCAN+rVV10": 323.0, "optB88-vdW": 323.0, "RPBE": 323.0}, {"member": "Pt(CH3)2(cod)", "note": "None up to 923 K in RPBE. Perhaps lower in rev-vdW-DF2, r²SCAN+rVV10 and optB88-vdW. As the precursor lands, a ligand already lets go of much of its hold on the metal, so its binding includes that, and its first barriers aren't those of the whole molecule. Whether a search finds such a form is partly chance, and can make similar precursors' binding differ by over 2 eV. The precursor's carbon has no sink in the model's main runs, so any that stays shuts the face, and limits the growth by assumption. A lack of deposition by the precursor alone, or a window's upper end, is therefore no sign that it's stable. In the other limit, if its carbon can also become graphite with no barrier, which may be too easy, the precursor alone first goes on depositing at 450 °C in rev-vdW-DF2. Only bare C atoms and chains become graphite, so any other fragments can jam the face, and delay that by over 100 K.", "rev-vdW-DF2": 323.0, "r²SCAN+rVV10": 323.0, "optB88-vdW": 323.0}, {"member": "Pt(CH3)3Cp", "note": "None up to 923 K in RPBE. Perhaps lower in rev-vdW-DF2, r²SCAN+rVV10 and optB88-vdW. As the precursor lands, a ligand already lets go of much of its hold on the metal, so its binding includes that, and its first barriers aren't those of the whole molecule. Whether a search finds such a form is partly chance, and can make similar precursors' binding differ by over 2 eV. The precursor's carbon has no sink in the model's main runs, so any that stays shuts the face, and limits the growth by assumption. A lack of deposition by the precursor alone, or a window's upper end, is therefore no sign that it's stable. In the other limit, if its carbon can also become graphite with no barrier, which may be too easy, the precursor alone first goes on depositing at 425 °C in rev-vdW-DF2. Only bare C atoms and chains become graphite, so any other fragments can jam the face, and delay that by over 100 K.", "rev-vdW-DF2": 323.0, "r²SCAN+rVV10": 323.0, "optB88-vdW": 323.0}, {"member": "Pt(MeCp)(CH3)3", "note": "None up to 923 K in RPBE. Perhaps lower in rev-vdW-DF2, r²SCAN+rVV10 and optB88-vdW. The precursor's carbon has no sink in the model's main runs, so any that stays shuts the face, and limits the growth by assumption. A lack of deposition by the precursor alone, or a window's upper end, is therefore no sign that it's stable. In the other limit, if its carbon can also become graphite with no barrier, which may be too easy, the precursor alone first goes on depositing at 425 °C in rev-vdW-DF2. Only bare C atoms and chains become graphite, so any other fragments can jam the face, and delay that by over 100 K.", "rev-vdW-DF2": 323.0, "r²SCAN+rVV10": 323.0, "optB88-vdW": 323.0}, {"member": "Pt(acac)2", "note": "None up to 923 K in RPBE. Perhaps lower in rev-vdW-DF2, r²SCAN+rVV10 and optB88-vdW. The precursor's carbon has no sink in the model's main runs, so any that stays shuts the face, and limits the growth by assumption. A lack of deposition by the precursor alone, or a window's upper end, is therefore no sign that it's stable. In the other limit, if its carbon can also become graphite with no barrier, which may be too easy, the precursor alone first goes on depositing at 175 °C in rev-vdW-DF2. Only bare C atoms and chains become graphite, so any other fragments can jam the face, and delay that by over 100 K.", "rev-vdW-DF2": 323.0, "r²SCAN+rVV10": 323.0, "optB88-vdW": 323.0}], "agreement": {"margin": 25.0, "all methods but RPBE": {"on_each_member's_sign": {"agree": 6, "disagree": 0}, "on_each_pair's_order": {"agree": 0, "disagree": 0, "too_close_to_tell": 15}}, "all methods": {"on_each_member's_sign": {"agree": 6, "disagree": 0}, "on_each_pair's_order": {"agree": 0, "disagree": 0, "too_close_to_tell": 15}}, "r²SCAN+rVV10 against rev-vdW-DF2": {"on_each_member's_sign": {"agree": 6, "disagree": 0}, "on_each_pair's_order": {"agree": 0, "disagree": 0, "too_close_to_tell": 15}, "mean_difference": 0.0, "mean_absolute_difference_as_percent_of_the_mean_size": 0.0, "mean_absolute_difference_in_changes_between_members_as_percent_of_their_mean_size": null}, "optB88-vdW against rev-vdW-DF2": {"on_each_member's_sign": {"agree": 6, "disagree": 0}, "on_each_pair's_order": {"agree": 0, "disagree": 0, "too_close_to_tell": 15}, "mean_difference": 0.0, "mean_absolute_difference_as_percent_of_the_mean_size": 0.0, "mean_absolute_difference_in_changes_between_members_as_percent_of_their_mean_size": null}, "RPBE against rev-vdW-DF2": {"on_each_member's_sign": {"agree": 2, "disagree": 0}, "on_each_pair's_order": {"agree": 0, "disagree": 0, "too_close_to_tell": 1}, "mean_difference": 12.5, "mean_absolute_difference_as_percent_of_the_mean_size": 3.9, "mean_absolute_difference_in_changes_between_members_as_percent_of_their_mean_size": null}}}, {"quantity": "the lowest temperature at which the precursor by itself goes on depositing if its carbon can also become graphite with no barrier, in K", "methods_and_checks": ["Our own mean-field simulations of thermal ALD on one face of the film, every 25 °C from 50 to 650 °C, with rate constants from plane-wave DFT: rev-vdW-DF2's structures and vibrations, and each functional's single points. Doses are 10 Pa of the precursor for 2 s and 100 Pa of each co-reactant for 10 s. optB88-vdW is close kin to rev-vdW-DF2, and RPBE has no dispersion, which can give a molecule a false barrier to landing. The model has only the film's own surface and buries free carbon only where a quantity says so, so it can miss the decomposition that ends a real window. It assumes that by-products never return, so that an uphill cycle can run, that a dose of Si or B limits itself, and that just one layer of a compound film can react in a cycle, and mixes freely. It also assumes that H and a co-reactant's own species don't crowd the precursor's, though in DFT's layers they do. Many windows rest on that, so a note gives rev-vdW-DF2's value with shared crowding where it differs. Each cycle has its own list of steps, whose choice can change a carbon-bearing precursor's growth hundreds of times, and decide whether there is any. A full layer can jam, since a step's products need their whole size in it, which can give a false lack of growth. Growth can be very sensitive to those sizes: making one residue 7% smaller cut one cycle's a hundredfold, and giving fragments that differ only in H their own sizes, in place of one, moved some onsets by over 200 K, in several functionals alike. Growth counts as the film's where it's near its composition, the precursor doesn't go on depositing with its residues, and no one foreign solid stays favoured, with over one atom a nm² of its foreign elements on the face, through all the doses (in unlimited growth, the precursor's) of the last cycle, or of most of the last ones where they swing. One usually is after some dose, so a real film may be impure. Growth doesn't count as self-limited where a longer dose of the precursor, or of a co-reactant with Al or Zn, was found to raise the deposit steeply, to several layers. All four functionals put every checked deposition from a halide, a carbonyl or RuO4 too far uphill, by about half of its enthalpy's mean size, so a lack of growth, or etching, may be false even where they agree. This model missed our pass mark against published processes (70% of each outcome right, and temperatures within 50 K, better than guessing their median and 75% in order). So did an earlier version, whose cases guided its changes. It ran at its own doses, on flat faces, and is fitted to no case, but wasn't built blind to any. Growth counted, self-limited or not, at any temperature that the paper tried, unless one foreign solid stayed favoured. The figures are rev-vdW-DF2's. Its new cases are too few for a pass. Of 6 processes that grew the metal, it grew it in 3, but all of those are just old cases with one more dose. In 6 that grew an oxide or a nitride, it grew no metal, but nothing else either. For 7 precursors, its temperatures of decomposition were a mean 219 K from the published ones (42% of the absolute temperature; +162 K with its sign), or 120 K (23%; +40 K) if their carbon can become graphite, against 85 K for guessing their median. Many of the published ones are only upper bounds, and one is disputed. On the old cases, which are no test of the changes, it grew the metal in 19 of the 24 that did (RPBE in 4, and rev-vdW-DF2 in 2 if every adsorbate crowds every other), and wrongly in 3 of the 11 that didn't. It was off by 78 K (16%; +58 K) in 18 lowest reported temperatures of growth, against 47 K for guessing, and by 267 K (50%; +255 K) in 8 of decomposition, or 126 K (24%; +37 K) with graphite, against 86 K. Temperatures outside 50 to 650 °C count as those ends, and without graphite 9 of the 15 precursors didn't decompose below 650 °C. Most of the processes that grew the metal burn the ligands of Ru, Rh or Ir, and none confirms the model's growth from a chloride, or of a silicide or an aluminide. The model also missed our pass mark on published processes for Co, Cu, Ni, Pt, W and four nitrides, with no silicide or aluminide among them. They were listed beforehand, but the model was then changed after runs on closely related cycles, and a few weren't calculated. In rev-vdW-DF2 it grew the metal in 13 of 15 that did (7 if every adsorbate crowds every other, and 4 in RPBE), though two of those were only a Cu precursor's own decomposition. The count stayed at 13 until more of nitrogen's steps were added, which made it 14, but that came after these results had been seen, so the gain is no test. It grew the metal in just 2 of 12 more that had been set aside as poorer tests. It grew a conducting nitride in 2 of 10 that did, and only from 450 °C. Of 28 that gave an oxide, another nitride or nothing, it wrongly grew the conductor in 11 (4 with that crowding), and nothing in 14. With O₂ or O₃ as the only co-reactant, all 12 processes of Co, Cu, Ni and W really gave oxides, but it gave the metal in 7. It was off by a mean 122 K (23% of the absolute temperature; +89 K with its sign) in 11 lowest reported temperatures of growth, most of all on the nitrides, against 79 K for guessing their median. In 11 temperatures of decomposition, many only bounds and none on Cu or Ni, it was off by 264 K (51%; +264 K), or 135 K (26%; +84 K) with graphite, against 66 K. Those figures count as 650 °C the 2 that didn't grow below that, and the 7 that didn't decompose (1 with graphite)."], "members": [{"member": "Pt(CH2CHCH2)2", "note": "Perhaps lower in rev-vdW-DF2, r²SCAN+rVV10 and optB88-vdW. As the precursor lands, a ligand already lets go of much of its hold on the metal, so its binding includes that, and its first barriers aren't those of the whole molecule. Whether a search finds such a form is partly chance, and can make similar precursors' binding differ by over 2 eV. The precursor's carbon has no sink in the model's main runs, so any that stays shuts the face, and limits the growth by assumption. A lack of deposition by the precursor alone, or a window's upper end, is therefore no sign that it's stable. In the other limit, if its carbon can also become graphite with no barrier, which may be too easy, the precursor alone first goes on depositing at 50 °C in rev-vdW-DF2. Only bare C atoms and chains become graphite, so any other fragments can jam the face, and delay that by over 100 K.", "rev-vdW-DF2": 323.0, "r²SCAN+rVV10": 323.0, "optB88-vdW": 323.0, "RPBE": 473.0}, {"member": "Pt(CH3)2(CO)2", "note": "With shared crowding, 473 K. The precursor's carbon has no sink in the model's main runs, so any that stays shuts the face, and limits the growth by assumption. A lack of deposition by the precursor alone, or a window's upper end, is therefore no sign that it's stable. In the other limit, if its carbon can also become graphite with no barrier, which may be too easy, the precursor alone first goes on depositing at 125 °C in rev-vdW-DF2. Only bare C atoms and chains become graphite, so any other fragments can jam the face, and delay that by over 100 K.", "rev-vdW-DF2": 398.0, "r²SCAN+rVV10": 398.0, "optB88-vdW": 398.0, "RPBE": 398.0}, {"member": "Pt(CH3)2(cod)", "note": "No temperature can be given in RPBE. With shared crowding, 673 K. As the precursor lands, a ligand already lets go of much of its hold on the metal, so its binding includes that, and its first barriers aren't those of the whole molecule. Whether a search finds such a form is partly chance, and can make similar precursors' binding differ by over 2 eV. The precursor's carbon has no sink in the model's main runs, so any that stays shuts the face, and limits the growth by assumption. A lack of deposition by the precursor alone, or a window's upper end, is therefore no sign that it's stable. In the other limit, if its carbon can also become graphite with no barrier, which may be too easy, the precursor alone first goes on depositing at 450 °C in rev-vdW-DF2. Only bare C atoms and chains become graphite, so any other fragments can jam the face, and delay that by over 100 K.", "rev-vdW-DF2": 723.0, "r²SCAN+rVV10": 773.0, "optB88-vdW": 673.0}, {"member": "Pt(CH3)3Cp", "note": "No temperature can be given in RPBE. With shared crowding, 723 K. As the precursor lands, a ligand already lets go of much of its hold on the metal, so its binding includes that, and its first barriers aren't those of the whole molecule. Whether a search finds such a form is partly chance, and can make similar precursors' binding differ by over 2 eV. The precursor's carbon has no sink in the model's main runs, so any that stays shuts the face, and limits the growth by assumption. A lack of deposition by the precursor alone, or a window's upper end, is therefore no sign that it's stable. In the other limit, if its carbon can also become graphite with no barrier, which may be too easy, the precursor alone first goes on depositing at 425 °C in rev-vdW-DF2. Only bare C atoms and chains become graphite, so any other fragments can jam the face, and delay that by over 100 K.", "rev-vdW-DF2": 698.0, "r²SCAN+rVV10": 773.0, "optB88-vdW": 698.0}, {"member": "Pt(MeCp)(CH3)3", "note": "No temperature can be given in RPBE. With shared crowding, 673 K. The precursor's carbon has no sink in the model's main runs, so any that stays shuts the face, and limits the growth by assumption. A lack of deposition by the precursor alone, or a window's upper end, is therefore no sign that it's stable. In the other limit, if its carbon can also become graphite with no barrier, which may be too easy, the precursor alone first goes on depositing at 425 °C in rev-vdW-DF2. Only bare C atoms and chains become graphite, so any other fragments can jam the face, and delay that by over 100 K.", "rev-vdW-DF2": 698.0, "r²SCAN+rVV10": 748.0, "optB88-vdW": 498.0}, {"member": "Pt(acac)2", "note": "No temperature can be given in RPBE. With shared crowding, 473 K. The precursor's carbon has no sink in the model's main runs, so any that stays shuts the face, and limits the growth by assumption. A lack of deposition by the precursor alone, or a window's upper end, is therefore no sign that it's stable. In the other limit, if its carbon can also become graphite with no barrier, which may be too easy, the precursor alone first goes on depositing at 175 °C in rev-vdW-DF2. Only bare C atoms and chains become graphite, so any other fragments can jam the face, and delay that by over 100 K.", "rev-vdW-DF2": 448.0, "r²SCAN+rVV10": 423.0, "optB88-vdW": 473.0}], "agreement": {"margin": 25.0, "all methods but RPBE": {"on_each_member's_sign": {"agree": 6, "disagree": 0}, "on_each_pair's_order": {"agree": 10, "disagree": 0, "too_close_to_tell": 5}}, "all methods": {"on_each_member's_sign": {"agree": 6, "disagree": 0}, "on_each_pair's_order": {"agree": 9, "disagree": 1, "too_close_to_tell": 5}}, "r²SCAN+rVV10 against rev-vdW-DF2": {"on_each_member's_sign": {"agree": 6, "disagree": 0}, "on_each_pair's_order": {"agree": 11, "disagree": 0, "too_close_to_tell": 4}, "mean_difference": 25.0, "mean_absolute_difference_as_percent_of_the_mean_size": 6.1, "mean_absolute_difference_in_changes_between_members_as_percent_of_their_mean_size": 22.2}, "optB88-vdW against rev-vdW-DF2": {"on_each_member's_sign": {"agree": 6, "disagree": 0}, "on_each_pair's_order": {"agree": 11, "disagree": 0, "too_close_to_tell": 4}, "mean_difference": -37.5, "mean_absolute_difference_as_percent_of_the_mean_size": 8.4, "mean_absolute_difference_in_changes_between_members_as_percent_of_their_mean_size": 40.5}, "RPBE against rev-vdW-DF2": {"on_each_member's_sign": {"agree": 2, "disagree": 0}, "on_each_pair's_order": {"agree": 0, "disagree": 1}, "mean_difference": 75.0, "mean_absolute_difference_as_percent_of_the_mean_size": 20.8, "mean_absolute_difference_in_changes_between_members_as_percent_of_their_mean_size": 200.0}}}, {"quantity": "the width of the film's window of self-limited growth up to 400 °C, in K (25 for each temperature in it)", "methods_and_checks": ["Our own mean-field simulations of thermal ALD on one face of the film, every 25 °C from 50 to 650 °C, with rate constants from plane-wave DFT: rev-vdW-DF2's structures and vibrations, and each functional's single points. Doses are 10 Pa of the precursor for 2 s and 100 Pa of each co-reactant for 10 s. optB88-vdW is close kin to rev-vdW-DF2, and RPBE has no dispersion, which can give a molecule a false barrier to landing. The model has only the film's own surface and buries free carbon only where a quantity says so, so it can miss the decomposition that ends a real window. It assumes that by-products never return, so that an uphill cycle can run, that a dose of Si or B limits itself, and that just one layer of a compound film can react in a cycle, and mixes freely. It also assumes that H and a co-reactant's own species don't crowd the precursor's, though in DFT's layers they do. Many windows rest on that, so a note gives rev-vdW-DF2's value with shared crowding where it differs. Each cycle has its own list of steps, whose choice can change a carbon-bearing precursor's growth hundreds of times, and decide whether there is any. A full layer can jam, since a step's products need their whole size in it, which can give a false lack of growth. Growth can be very sensitive to those sizes: making one residue 7% smaller cut one cycle's a hundredfold, and giving fragments that differ only in H their own sizes, in place of one, moved some onsets by over 200 K, in several functionals alike. Growth counts as the film's where it's near its composition, the precursor doesn't go on depositing with its residues, and no one foreign solid stays favoured, with over one atom a nm² of its foreign elements on the face, through all the doses (in unlimited growth, the precursor's) of the last cycle, or of most of the last ones where they swing. One usually is after some dose, so a real film may be impure. Growth doesn't count as self-limited where a longer dose of the precursor, or of a co-reactant with Al or Zn, was found to raise the deposit steeply, to several layers. All four functionals put every checked deposition from a halide, a carbonyl or RuO4 too far uphill, by about half of its enthalpy's mean size, so a lack of growth, or etching, may be false even where they agree. This model missed our pass mark against published processes (70% of each outcome right, and temperatures within 50 K, better than guessing their median and 75% in order). So did an earlier version, whose cases guided its changes. It ran at its own doses, on flat faces, and is fitted to no case, but wasn't built blind to any. Growth counted, self-limited or not, at any temperature that the paper tried, unless one foreign solid stayed favoured. The figures are rev-vdW-DF2's. Its new cases are too few for a pass. Of 6 processes that grew the metal, it grew it in 3, but all of those are just old cases with one more dose. In 6 that grew an oxide or a nitride, it grew no metal, but nothing else either. For 7 precursors, its temperatures of decomposition were a mean 219 K from the published ones (42% of the absolute temperature; +162 K with its sign), or 120 K (23%; +40 K) if their carbon can become graphite, against 85 K for guessing their median. Many of the published ones are only upper bounds, and one is disputed. On the old cases, which are no test of the changes, it grew the metal in 19 of the 24 that did (RPBE in 4, and rev-vdW-DF2 in 2 if every adsorbate crowds every other), and wrongly in 3 of the 11 that didn't. It was off by 78 K (16%; +58 K) in 18 lowest reported temperatures of growth, against 47 K for guessing, and by 267 K (50%; +255 K) in 8 of decomposition, or 126 K (24%; +37 K) with graphite, against 86 K. Temperatures outside 50 to 650 °C count as those ends, and without graphite 9 of the 15 precursors didn't decompose below 650 °C. Most of the processes that grew the metal burn the ligands of Ru, Rh or Ir, and none confirms the model's growth from a chloride, or of a silicide or an aluminide. The model also missed our pass mark on published processes for Co, Cu, Ni, Pt, W and four nitrides, with no silicide or aluminide among them. They were listed beforehand, but the model was then changed after runs on closely related cycles, and a few weren't calculated. In rev-vdW-DF2 it grew the metal in 13 of 15 that did (7 if every adsorbate crowds every other, and 4 in RPBE), though two of those were only a Cu precursor's own decomposition. The count stayed at 13 until more of nitrogen's steps were added, which made it 14, but that came after these results had been seen, so the gain is no test. It grew the metal in just 2 of 12 more that had been set aside as poorer tests. It grew a conducting nitride in 2 of 10 that did, and only from 450 °C. Of 28 that gave an oxide, another nitride or nothing, it wrongly grew the conductor in 11 (4 with that crowding), and nothing in 14. With O₂ or O₃ as the only co-reactant, all 12 processes of Co, Cu, Ni and W really gave oxides, but it gave the metal in 7. It was off by a mean 122 K (23% of the absolute temperature; +89 K with its sign) in 11 lowest reported temperatures of growth, most of all on the nitrides, against 79 K for guessing their median. In 11 temperatures of decomposition, many only bounds and none on Cu or Ni, it was off by 264 K (51%; +264 K), or 135 K (26%; +84 K) with graphite, against 66 K. Those figures count as 650 °C the 2 that didn't grow below that, and the 7 that didn't decompose (1 with graphite)."], "members": [{"member": "Pt(CH2CHCH2)2", "note": "As the precursor lands, a ligand already lets go of much of its hold on the metal, so its binding includes that, and its first barriers aren't those of the whole molecule. Whether a search finds such a form is partly chance, and can make similar precursors' binding differ by over 2 eV. The precursor's carbon has no sink in the model's main runs, so any that stays shuts the face, and limits the growth by assumption. A lack of deposition by the precursor alone, or a window's upper end, is therefore no sign that it's stable. In the other limit, if its carbon can also become graphite with no barrier, which may be too easy, the precursor alone first goes on depositing at 50 °C in rev-vdW-DF2. Only bare C atoms and chains become graphite, so any other fragments can jam the face, and delay that by over 100 K. Growth counts as self-limited at 300 °C in rev-vdW-DF2; 350 to 375 °C in r²SCAN+rVV10; 250 °C in optB88-vdW, though it's unlimited at a lower temperature. Only thresholds tell the two apart, so it may still rise in step with the dose. ", "rev-vdW-DF2": 0.0, "r²SCAN+rVV10": 0.0, "optB88-vdW": 0.0, "RPBE": 0.0}, {"member": "Pt(CH3)2(CO)2", "note": "The precursor's carbon has no sink in the model's main runs, so any that stays shuts the face, and limits the growth by assumption. A lack of deposition by the precursor alone, or a window's upper end, is therefore no sign that it's stable. In the other limit, if its carbon can also become graphite with no barrier, which may be too easy, the precursor alone first goes on depositing at 125 °C in rev-vdW-DF2. Only bare C atoms and chains become graphite, so any other fragments can jam the face, and delay that by over 100 K.", "rev-vdW-DF2": 0.0, "r²SCAN+rVV10": 0.0, "optB88-vdW": 0.0, "RPBE": 0.0}, {"member": "Pt(CH3)2(cod)", "note": "As the precursor lands, a ligand already lets go of much of its hold on the metal, so its binding includes that, and its first barriers aren't those of the whole molecule. Whether a search finds such a form is partly chance, and can make similar precursors' binding differ by over 2 eV. The precursor's carbon has no sink in the model's main runs, so any that stays shuts the face, and limits the growth by assumption. A lack of deposition by the precursor alone, or a window's upper end, is therefore no sign that it's stable. In the other limit, if its carbon can also become graphite with no barrier, which may be too easy, the precursor alone first goes on depositing at 450 °C in rev-vdW-DF2. Only bare C atoms and chains become graphite, so any other fragments can jam the face, and delay that by over 100 K.", "rev-vdW-DF2": 0.0, "r²SCAN+rVV10": 0.0, "optB88-vdW": 0.0, "RPBE": 0.0}, {"member": "Pt(CH3)3Cp", "note": "As the precursor lands, a ligand already lets go of much of its hold on the metal, so its binding includes that, and its first barriers aren't those of the whole molecule. Whether a search finds such a form is partly chance, and can make similar precursors' binding differ by over 2 eV. The precursor's carbon has no sink in the model's main runs, so any that stays shuts the face, and limits the growth by assumption. A lack of deposition by the precursor alone, or a window's upper end, is therefore no sign that it's stable. In the other limit, if its carbon can also become graphite with no barrier, which may be too easy, the precursor alone first goes on depositing at 425 °C in rev-vdW-DF2. Only bare C atoms and chains become graphite, so any other fragments can jam the face, and delay that by over 100 K.", "rev-vdW-DF2": 0.0, "r²SCAN+rVV10": 0.0, "optB88-vdW": 0.0, "RPBE": 0.0}, {"member": "Pt(MeCp)(CH3)3", "note": "The precursor's carbon has no sink in the model's main runs, so any that stays shuts the face, and limits the growth by assumption. A lack of deposition by the precursor alone, or a window's upper end, is therefore no sign that it's stable. In the other limit, if its carbon can also become graphite with no barrier, which may be too easy, the precursor alone first goes on depositing at 425 °C in rev-vdW-DF2. Only bare C atoms and chains become graphite, so any other fragments can jam the face, and delay that by over 100 K.", "rev-vdW-DF2": 0.0, "r²SCAN+rVV10": 0.0, "optB88-vdW": 0.0, "RPBE": 0.0}, {"member": "Pt(PF3)4", "rev-vdW-DF2": 0.0, "r²SCAN+rVV10": 0.0, "optB88-vdW": 0.0, "RPBE": 0.0}, {"member": "Pt(acac)2", "note": "The precursor's carbon has no sink in the model's main runs, so any that stays shuts the face, and limits the growth by assumption. A lack of deposition by the precursor alone, or a window's upper end, is therefore no sign that it's stable. In the other limit, if its carbon can also become graphite with no barrier, which may be too easy, the precursor alone first goes on depositing at 175 °C in rev-vdW-DF2. Only bare C atoms and chains become graphite, so any other fragments can jam the face, and delay that by over 100 K.", "rev-vdW-DF2": 0.0, "r²SCAN+rVV10": 0.0, "optB88-vdW": 0.0, "RPBE": 0.0}, {"member": "PtF6", "note": "PtF4 leaves as fast as its vapour pressure in the model allows at 50 to 75 °C in rev-vdW-DF2; 175 °C in r²SCAN+rVV10; 125 °C in optB88-vdW. That rate is an upper bound, and the pressure can be several powers of ten off, so any etching, onset or end of growth there is unsure.", "rev-vdW-DF2": 0.0, "r²SCAN+rVV10": 0.0, "optB88-vdW": 0.0, "RPBE": 0.0}], "agreement": {"margin": 25.0, "all methods but RPBE": {"on_each_member's_sign": {"agree": 0, "disagree": 0, "too_close_to_tell": 8}, "on_each_pair's_order": {"agree": 0, "disagree": 0, "too_close_to_tell": 28}}, "all methods": {"on_each_member's_sign": {"agree": 0, "disagree": 0, "too_close_to_tell": 8}, "on_each_pair's_order": {"agree": 0, "disagree": 0, "too_close_to_tell": 28}}, "r²SCAN+rVV10 against rev-vdW-DF2": {"on_each_member's_sign": {"agree": 0, "disagree": 0, "too_close_to_tell": 8}, "on_each_pair's_order": {"agree": 0, "disagree": 0, "too_close_to_tell": 28}, "mean_difference": 0.0, "mean_absolute_difference_as_percent_of_the_mean_size": null, "mean_absolute_difference_in_changes_between_members_as_percent_of_their_mean_size": null}, "optB88-vdW against rev-vdW-DF2": {"on_each_member's_sign": {"agree": 0, "disagree": 0, "too_close_to_tell": 8}, "on_each_pair's_order": {"agree": 0, "disagree": 0, "too_close_to_tell": 28}, "mean_difference": 0.0, "mean_absolute_difference_as_percent_of_the_mean_size": null, "mean_absolute_difference_in_changes_between_members_as_percent_of_their_mean_size": null}, "RPBE against rev-vdW-DF2": {"on_each_member's_sign": {"agree": 0, "disagree": 0, "too_close_to_tell": 8}, "on_each_pair's_order": {"agree": 0, "disagree": 0, "too_close_to_tell": 28}, "mean_difference": 0.0, "mean_absolute_difference_as_percent_of_the_mean_size": null, "mean_absolute_difference_in_changes_between_members_as_percent_of_their_mean_size": null}}}]}